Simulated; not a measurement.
{"formula": "Co2MnS4", "space_group": "Fd-3m", "property": "Bader charges", "method": {"name": "r²SCAN, with Bader's analysis of the density", "program": "our DFT code", "known_error": "In our tests on over 100 crystals, our DFT code's and VASP's mean charges of an element differed by 0.01 e in the median, and by about 0.3 e at most, in perchlorates, where our DFT code's match a calculation with all the electrons."}, "notes": ["A Bader charge is not an oxidation state: in a salt it's usually smaller, and in an alloy it also counts how the atoms share the space.", "Our own script averages the atoms' charges, and gives any maximum of the density on a bond between two like atoms of a non-metal or metalloid to those atoms.", "The remaining notes are on the crystal's structure and ground state.", "r²SCAN can choose the wrong magnetic order, or give one to a crystal that really has none."], "caution": "The crystal's structure or ground state is in some doubt; see the notes after the results.", "structure": {"origin_choice": 2, "cell": {"a": 9.64}, "sites": [["Co", "16c", 0, 0, 0], ["Mn", "8b", 0.375, 0.375, 0.375], ["S", "32e", 0.2347, 0.2347, 0.2347]], "relaxed_in": "r²SCAN", "starting_structure": "a guess, made by putting other elements into another crystal's structure, and relaxing or resizing it with learned potentials"}, "values": {"mean_charges_e": {"Co": 0.82, "Mn": 1.19, "S": -0.71}, "mean_basin_volumes_Å3": {"Co": 9.3, "Mn": 13.4, "S": 20.0}}, "ground_state": {"method": "r²SCAN", "program": "our DFT code", "energy_above_hull_meV_per_atom": 11, "magnetic_order": "antiferromagnetic"}, "notes_on_the_results": {"notes": ["The remaining notes are on the crystal's structure and ground state.", "Without a U, the gap in r²SCAN of a compound with moments on an open d shell can be several times too narrow."]}, "run_times": {"this_property": ["Our DFT code, r²SCAN single point with Bader charges (14 atoms, 6×6×6 k-mesh, spin-polarised): 78 s on 4 vCPUs (AMD EPYC)."]}}